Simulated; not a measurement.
{"property": "energy of slip along a plane", "host": "Os", "host_structure": "hcp", "slip": "slip by 1/3[-1 -1 2 3] on (1 1 -2 2)", "series": ["The slip by 1/3[-1 -1 2 3] on (1 1 -2 2) in hcp crystals", "Slip in hcp Os"], "definition": "It's the generalised stacking-fault energy: the excess over the perfect crystal, for each unit of area, as the crystal above a plane slips on that below. Its highest value is the unstable fault energy, and isn't a dislocation's Peierls barrier. On the straight path the atoms and the cell relax only along the normal. On the free path they also relax sideways, at right angles to the vector. No atom relaxes along the vector, and the plane keeps its smallest cell, so a lower route may exist.", "method": "r²SCAN, with plane waves and PAW, in a leaning periodic cell of 38 atoms with no vacuum, and one slip plane in its 22 Å. The learned potential PET-MAD mapped 187 shifts, up to 1.8 Å to either side of the straight path. Its lowest route gave the free path's starts. The plane waves faded out smoothly about a cutoff of 540 eV, with Gaussian smearing of 0.2 eV, and energies are taken to zero width. It was relaxed on 7×7×1 (generalised) k-points, and its energy is on 12×11×2 (generalised). The DFT code's search for lower electronic states ran on each final structure, on the coarser mesh, and included magnetic ones. PBEsol, RPBE and LDA repeated the highest points as single points on r²SCAN's structures, at 330, 330 and 330 eV. The structures were scaled by 0.997 for PBEsol, 1.010 for RPBE and 0.992 for LDA, which brings the pure host to that functional's own volume. There is no spin–orbit coupling, and no vibration or temperature. Neighbours are listed out to 3.26 Å, or to 1.22 times the nearest one's distance if that is more.", "known_errors": "The energy of slip hasn't been checked against measurements. Cells half as long again moved six curves' tops by 0.3% on average. A search on a wider grid, with about four times the points, found no lower unbroken path for any of 20 curves drawn at random.", "geometry_r2SCAN": {"vector_in_the_printed_cells_ang": [0.0, 5.113, 0.0], "its_length_ang": 5.113, "gap_between_the_atomic_planes_ang": 1.156}, "straight_path": {"highest_energy_mJ_per_m2": {"r2SCAN": 3229, "PBEsol": 3365, "RPBE": 2975, "LDA": 3403}, "agreement": "The methods agree on the sign. They span 428, or 13% of their mean size.", "its_share_of_the_vector": 0.69, "steepest_slope_r2SCAN_GPa": 34.8, "curve_r2SCAN": {"share_of_the_vector": [0.062, 0.125, 0.188, 0.25, 0.312, 0.375, 0.438, 0.5, 0.562, 0.625, 0.688, 0.75, 0.812, 0.875, 0.938], "energy_mJ_per_m2": [545, 1434, 1861, 1673, 1521, 1719, 2119, 2469, 2794, 3110, 3229, 3042, 2518, 1633, 557], "restoring_stress_GPa": [28.6, 22.62, 2.48, -8.73, 0.72, 10.73, 12.71, 9.76, 10.75, 7.8, -0.87, -10.91, -22.05, -32.77, -30.54], "expansion_along_the_normal_ang": [0.04, 0.13, 0.21, 0.25, 0.25, 0.24, 0.24, 0.23, 0.25, 0.3, 0.35, 0.33, 0.26, 0.15, 0.05], "shortest_distance_across_the_plane_ang": ["Os–Os 2.63", "Os–Os 2.61", "Os–Os 2.60", "Os–Os 2.58", "Os–Os 2.59", "Os–Os 2.56", "Os–Os 2.46", "Os–Os 2.38", "Os–Os 2.34", "Os–Os 2.33", "Os–Os 2.34", "Os–Os 2.36", "Os–Os 2.40", "Os–Os 2.44", "Os–Os 2.52"]}, "at_the_highest_point_r2SCAN": {"on_the_coarser_mesh_mJ_per_m2": 3230, "nearest_inequivalent_atoms": [{"element": "Os", "height_ang": -5.39, "neighbours_ang": "2 Os at 2.663, 1 Os at 2.669, 2 Os at 2.676, 1 Os at 2.692, 2 Os at 2.727, 2 Os at 2.731, 2 Os at 2.754", "bader_charge_e": 0.0}, {"element": "Os", "height_ang": -4.2, "neighbours_ang": "1 Os at 2.654, 2 Os at 2.676, 2 Os at 2.692, 1 Os at 2.701, 2 Os at 2.717, 3 Os at 2.754, 1 Os at 2.763", "bader_charge_e": 0.02}, {"element": "Os", "height_ang": -3.09, "neighbours_ang": "1 Os at 2.613, 1 Os at 2.654, 1 Os at 2.662, 3 Os at 2.676, 1 Os at 2.712, 2 Os at 2.717, 1 Os at 2.725, 2 Os at 2.773", "bader_charge_e": -0.01}, {"element": "Os", "height_ang": -1.85, "neighbours_ang": "1 Os at 2.613, 4 Os at 2.676, 1 Os at 2.701, 1 Os at 2.712, 1 Os at 2.763, 2 Os at 2.773, 1 Os at 2.866", "bader_charge_e": -0.01}, {"element": "Os", "height_ang": -0.85, "neighbours_ang": "1 Os at 2.336, 2 Os at 2.613, 5 Os at 2.677, 1 Os at 2.866", "bader_charge_e": 0.0}], "cell_ang": [[4.743, 0.0, 0.0], [0.0, 5.113, 0.0], [-2.371, -0.191, 22.315]], "atoms_ang": ["Os 0.790 0.178 0.772", "Os 1.581 2.735 0.772", "Os 3.162 4.558 1.930", "Os 3.952 2.001 1.930", "Os 0.790 3.824 3.085", "Os 1.581 1.268 3.085", "Os 3.162 3.091 4.245", "Os 3.952 0.535 4.245", "Os 0.790 2.358 5.385", "Os 1.581 4.914 5.385", "Os 3.162 1.625 6.578", "Os 3.952 4.181 6.578", "Os 0.790 0.892 7.682", "Os 1.581 3.448 7.682", "Os 3.162 0.158 8.919", "Os -0.790 2.715 8.919", "Os 0.790 4.538 9.921", "Os 1.581 1.981 9.921", "Os 3.162 2.207 11.627", "Os -0.790 4.763 11.627", "Os 0.790 1.474 12.629", "Os 1.581 4.030 12.629", "Os 3.162 0.740 13.866", "Os -0.790 3.297 13.866", "Os 0.790 0.007 14.970", "Os 1.581 2.563 14.970", "Os -1.581 4.386 16.163", "Os -0.790 1.830 16.163", "Os 0.790 3.653 17.303", "Os 1.581 1.097 17.303", "Os -1.581 2.920 18.463", "Os -0.790 0.364 18.463", "Os 0.790 2.187 19.618", "Os 1.581 4.743 19.618", "Os -1.581 1.454 20.776", "Os -0.790 4.010 20.776", "Os 0.790 0.720 21.931", "Os 1.581 3.277 21.931"]}}, "free_path": {"highest_energy_mJ_per_m2": {"r2SCAN": 2938, "PBEsol": 3038, "RPBE": 2705, "LDA": 3069}, "agreement": "The methods agree on the sign. They span 364, or 12% of their mean size.", "its_share_of_the_vector": 0.71, "curve_r2SCAN": {"share_of_the_vector": [0.062, 0.125, 0.188, 0.25, 0.312, 0.375, 0.438, 0.5, 0.562, 0.625, 0.688, 0.71, 0.75, 0.812, 0.875, 0.938], "energy_mJ_per_m2": [541, 1428, 1853, 1605, 1477, 1708, 2075, 2246, 2341, 2639, 2909, 2938, 2872, 2423, 1572, 535], "restoring_stress_GPa": [28.63, 22.48, 1.51, -8.96, 1.94, 11.19, 9.52, 1.95, 6.08, 10.74, 4.54, 0.68, -7.26, -20.52, -31.39, -29.28], "expansion_along_the_normal_ang": [0.04, 0.13, 0.21, 0.26, 0.25, 0.24, 0.22, 0.18, 0.16, 0.2, 0.25, 0.27, 0.28, 0.24, 0.15, 0.05], "move_to_the_side_ang": [0.0, 0.0, 0.0, 0.0, 0.0, 0.0, 0.03, 0.02, 0.01, 0.0, 0.0, -0.01, -0.02, -0.02, -0.02, 0.0], "shortest_distance_across_the_plane_ang": ["Os–Os 2.63", "Os–Os 2.61", "Os–Os 2.60", "Os–Os 2.58", "Os–Os 2.60", "Os–Os 2.55", "Os–Os 2.48", "Os–Os 2.43", "Os–Os 2.41", "Os–Os 2.40", "Os–Os 2.40", "Os–Os 2.40", "Os–Os 2.41", "Os–Os 2.44", "Os–Os 2.48", "Os–Os 2.54"]}, "at_the_highest_point_r2SCAN": {"on_the_coarser_mesh_mJ_per_m2": 2892, "nearest_inequivalent_atoms": [{"element": "Os", "height_ang": -3.04, "neighbours_ang": "1 Os at 2.596, 1 Os at 2.665, 3 Os at 2.677, 1 Os at 2.685, 2 Os at 2.718, 1 Os at 2.722, 2 Os at 2.736, 1 Os at 2.799", "bader_charge_e": -0.01}, {"element": "Os", "height_ang": -1.83, "neighbours_ang": "1 Os at 2.642, 2 Os at 2.652, 1 Os at 2.680, 1 Os at 2.714, 2 Os at 2.722, 1 Os at 2.731, 1 Os at 2.739, 1 Os at 2.758, 1 Os at 2.799", "bader_charge_e": -0.02}, {"element": "Os", "height_ang": -1.83, "neighbours_ang": "1 Os at 2.645, 2 Os at 2.652, 1 Os at 2.679, 1 Os at 2.714, 2 Os at 2.721, 1 Os at 2.727, 1 Os at 2.742, 1 Os at 2.753, 1 Os at 2.798", "bader_charge_e": -0.02}, {"element": "Os", "height_ang": -0.79, "neighbours_ang": "1 Os at 2.398, 1 Os at 2.593, 2 Os at 2.625, 1 Os at 2.642, 1 Os at 2.685, 1 Os at 2.714, 1 Os at 2.730, 1 Os at 2.739", "bader_charge_e": 0.01}, {"element": "Os", "height_ang": -0.79, "neighbours_ang": "1 Os at 2.400, 1 Os at 2.596, 2 Os at 2.625, 1 Os at 2.645, 1 Os at 2.689, 1 Os at 2.714, 1 Os at 2.727, 1 Os at 2.742", "bader_charge_e": 0.01}, {"element": "Os", "height_ang": 3.04, "neighbours_ang": "1 Os at 2.593, 1 Os at 2.666, 3 Os at 2.677, 1 Os at 2.689, 1 Os at 2.714, 2 Os at 2.721, 2 Os at 2.734, 1 Os at 2.799", "bader_charge_e": -0.01}], "cell_ang": [[4.743, 0.0, 0.0], [0.0, 5.113, 0.0], [-2.364, -0.076, 22.234]], "atoms_ang": ["Os 0.791 0.178 0.813", "Os 1.580 2.735 0.813", "Os 3.162 4.558 1.970", "Os 3.951 2.001 1.970", "Os 0.789 3.824 3.126", "Os 1.583 1.268 3.127", "Os 3.163 3.091 4.284", "Os 3.951 0.535 4.282", "Os 0.784 2.358 5.427", "Os 1.587 4.914 5.428", "Os 3.170 1.625 6.609", "Os 3.945 4.181 6.612", "Os 0.788 0.892 7.737", "Os 1.585 3.448 7.736", "Os 3.204 0.158 8.945", "Os -0.832 2.715 8.942", "Os 0.888 4.538 9.983", "Os 1.485 1.981 9.988", "Os 3.265 2.322 11.561", "Os -0.881 4.878 11.566", "Os 0.839 1.589 12.608", "Os 1.546 4.145 12.604", "Os 3.165 0.855 13.813", "Os -0.781 3.412 13.813", "Os 0.805 0.122 14.937", "Os 1.579 2.678 14.940", "Os -1.580 4.501 16.121", "Os -0.777 1.945 16.122", "Os 0.799 3.768 17.267", "Os 1.586 1.212 17.266", "Os -1.576 3.035 18.423", "Os -0.782 0.479 18.423", "Os 0.798 2.302 19.579", "Os 1.588 4.858 19.580", "Os -1.573 1.569 20.736", "Os -0.784 4.125 20.737", "Os 0.796 0.835 21.891", "Os 1.590 3.392 21.892"]}}, "perfect_crystal_r2SCAN": {"space_group": "P6_3/mmc (194)", "unstrained_cell_to_which_the_indices_refer": {"a_ang": 2.738, "b_ang": 2.738, "c_ang": 4.318, "alpha": 90.0, "beta": 90.0, "gamma": 120.0}, "bulk_modulus_at_fixed_shape_and_sites_GPa": 427, "atoms": [{"element": "Os", "neighbours_ang": "6 Os at 2.676, 6 Os at 2.738", "bader_charge_e": 0.0}]}, "run_times": ["r²SCAN relaxation of the perfect crystal, in the DFT code (2 atoms): 24 s on 8 vCPUs (AMD EPYC).", "a search of paths of slip on the learned potential PET-MAD (22 atoms): 56 s on 16 vCPUs (AMD EPYC).", "r²SCAN single points of the perfect crystal, in the DFT code (38 atoms): 4,154 s on 8 vCPUs (Intel Xeon).", "r²SCAN relaxations and single points along a slip, in the DFT code, 31 runs (38 atoms): 395 to 2,587 s each on 16 vCPUs (AMD EPYC, Intel Xeon, Intel Xeon 6975P-C, Intel Xeon Platinum 8488C).", "PBEsol search for the perfect crystal's volume, in the DFT code (2 atoms): 12 s on 8 vCPUs (AMD EPYC).", "PBEsol single points on r²SCAN's structures, in the DFT code (38 atoms): 552 s on 16 vCPUs (Intel Xeon).", "RPBE search for the perfect crystal's volume, in the DFT code (2 atoms): 15 s on 8 vCPUs (AMD EPYC).", "RPBE single points on r²SCAN's structures, in the DFT code (38 atoms): 1,304 s on 16 vCPUs (Intel Xeon).", "LDA search for the perfect crystal's volume, in the DFT code (2 atoms): 12 s on 8 vCPUs (AMD EPYC).", "LDA single points on r²SCAN's structures, in the DFT code (38 atoms): 651 s on 16 vCPUs (AMD EPYC)."]}